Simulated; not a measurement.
{"series": "Thermal ALD from CoCp(CO)2 and SiH2Cl2", "what_changes": "the film or its face", "about": "These values are gathered from the members' own records, and the series may have further members that aren't given here. A pair of members is compared in the methods that have both. The methods disagree on it if two put it in opposite orders, each by more than any stated margin, and it's otherwise too close to tell if one is within that margin. Signs are counted likewise. A percentage is null where the mean size is within the margin. Agreement between methods doesn't show that they're right.", "quantities": [{"quantity": "the lowest temperature at which the film grows, limited or not, in K", "methods_and_checks": ["Our own mean-field simulations of thermal ALD on one face of the film, every 25 °C from 50 to 650 °C, with rate constants from plane-wave DFT: rev-vdW-DF2's structures and vibrations, and each functional's single points. Doses are 10 Pa of the precursor for 2 s and 100 Pa of each co-reactant for 10 s. optB88-vdW is close kin to rev-vdW-DF2, and RPBE has no dispersion, which can give a molecule a false barrier to landing. The model has only the film's own surface and buries free carbon only where a quantity says so, so it can miss the decomposition that ends a real window. It assumes that by-products never return, so that an uphill cycle can run, that a dose of Si or B limits itself, and that just one layer of a compound film can react in a cycle, and mixes freely. It also assumes that H and a co-reactant's own species don't crowd the precursor's, though in DFT's layers they do. Many windows rest on that, so a note gives rev-vdW-DF2's value with shared crowding where it differs. Each cycle has its own list of steps, whose choice can change a carbon-bearing precursor's growth hundreds of times, and decide whether there is any. A full layer can jam, since a step's products need their whole size in it, which can give a false lack of growth. Growth can be very sensitive to those sizes: making one residue 7% smaller cut one cycle's a hundredfold, and giving fragments that differ only in H their own sizes, in place of one, moved some onsets by over 200 K, in several functionals alike. Growth counts as the film's where it's near its composition, the precursor doesn't go on depositing with its residues, and no one foreign solid stays favoured, with over one atom a nm² of its foreign elements on the face, through all the doses (in unlimited growth, the precursor's) of the last cycle, or of most of the last ones where they swing. One usually is after some dose, so a real film may be impure. Growth doesn't count as self-limited where a longer dose of the precursor, or of a co-reactant with Al or Zn, was found to raise the deposit steeply, to several layers. All four functionals put every checked deposition from a halide, a carbonyl or RuO4 too far uphill, by about half of its enthalpy's mean size, so a lack of growth, or etching, may be false even where they agree. This model missed our pass mark against published processes (70% of each outcome right, and temperatures within 50 K, better than guessing their median and 75% in order). So did an earlier version, whose cases guided its changes. It ran at its own doses, on flat faces, and is fitted to no case, but wasn't built blind to any. Growth counted, self-limited or not, at any temperature that the paper tried, unless one foreign solid stayed favoured. The figures are rev-vdW-DF2's. Its new cases are too few for a pass. Of 6 processes that grew the metal, it grew it in 3, but all of those are just old cases with one more dose. In 6 that grew an oxide or a nitride, it grew no metal, but nothing else either. For 7 precursors, its temperatures of decomposition were a mean 219 K from the published ones (42% of the absolute temperature; +162 K with its sign), or 120 K (23%; +40 K) if their carbon can become graphite, against 85 K for guessing their median. Many of the published ones are only upper bounds, and one is disputed. On the old cases, which are no test of the changes, it grew the metal in 19 of the 24 that did (RPBE in 4, and rev-vdW-DF2 in 2 if every adsorbate crowds every other), and wrongly in 3 of the 11 that didn't. It was off by 78 K (16%; +58 K) in 18 lowest reported temperatures of growth, against 47 K for guessing, and by 267 K (50%; +255 K) in 8 of decomposition, or 126 K (24%; +37 K) with graphite, against 86 K. Temperatures outside 50 to 650 °C count as those ends, and without graphite 9 of the 15 precursors didn't decompose below 650 °C. Most of the processes that grew the metal burn the ligands of Ru, Rh or Ir, and none confirms the model's growth from a chloride, or of a silicide or an aluminide. The model also missed our pass mark on published processes for Co, Cu, Ni, Pt, W and four nitrides, with no silicide or aluminide among them. They were listed beforehand, but the model was then changed after runs on closely related cycles, and a few weren't calculated. In rev-vdW-DF2 it grew the metal in 13 of 15 that did (7 if every adsorbate crowds every other, and 4 in RPBE), though two of those were only a Cu precursor's own decomposition. The count stayed at 13 until more of nitrogen's steps were added, which made it 14, but that came after these results had been seen, so the gain is no test. It grew the metal in just 2 of 12 more that had been set aside as poorer tests. It grew a conducting nitride in 2 of 10 that did, and only from 450 °C. Of 28 that gave an oxide, another nitride or nothing, it wrongly grew the conductor in 11 (4 with that crowding), and nothing in 14. With O₂ or O₃ as the only co-reactant, all 12 processes of Co, Cu, Ni and W really gave oxides, but it gave the metal in 7. It was off by a mean 122 K (23% of the absolute temperature; +89 K with its sign) in 11 lowest reported temperatures of growth, most of all on the nitrides, against 79 K for guessing their median. In 11 temperatures of decomposition, many only bounds and none on Cu or Ni, it was off by 264 K (51%; +264 K), or 135 K (26%; +84 K) with graphite, against 66 K. Those figures count as 650 °C the 2 that didn't grow below that, and the 7 that didn't decompose (1 with graphite)."], "members": [{"member": "CoSi(100)", "note": "None up to 923 K in rev-vdW-DF2, r²SCAN+rVV10, optB88-vdW and RPBE. Any metal from the precursor by itself grows at this compound face's rates, though it would soon cover the face, so such growth may be false. The precursor's carbon has no sink in the model's main runs, so any that stays shuts the face, and limits the growth by assumption. A lack of deposition by the precursor alone, or a window's upper end, is therefore no sign that it's stable. In the other limit, if its carbon can also become graphite with no barrier, which may be too easy, the precursor alone first goes on depositing at 425 °C in rev-vdW-DF2. Only bare C atoms and chains become graphite, so any other fragments can jam the face, and delay that by over 100 K. "}, {"member": "CoSi₂(110)", "note": "None up to 923 K in rev-vdW-DF2, r²SCAN+rVV10 and RPBE. With shared crowding, 923 K. The cycles already deposit from 748 K in rev-vdW-DF2 (solid C), 798 K in r²SCAN+rVV10 (solid C) and 648 K in optB88-vdW (solid C), and only the favouring of that solid keeps this from counting. How much of it would form wasn't calculated. As the precursor lands, a ligand already lets go of much of its hold on the metal, so its binding includes that, and its first barriers aren't those of the whole molecule. Whether a search finds such a form is partly chance, and can make similar precursors' binding differ by over 2 eV. The precursor's carbon has no sink in the model's main runs, so any that stays shuts the face, and limits the growth by assumption. A lack of deposition by the precursor alone, or a window's upper end, is therefore no sign that it's stable. In the other limit, if its carbon can also become graphite with no barrier, which may be too easy, the precursor alone first goes on depositing at 450 °C in rev-vdW-DF2. Only bare C atoms and chains become graphite, so any other fragments can jam the face, and delay that by over 100 K. At 350 to 400 °C in rev-vdW-DF2; 400 and 625 °C in optB88-vdW the cycles don't settle, but swing, and their mean is given. Such swings need the model's uniform layer, and may not be real. Near or below the simulated amounts of SiCl*, DFT's layers rebuild the face or react, so their saturation is unsure, and a real face may go on reacting.", "optB88-vdW": 898.0}, {"member": "CoSi₂(111)", "note": "None up to 923 K in r²SCAN+rVV10 and RPBE. With shared crowding, none. The cycles already deposit from 673 K in rev-vdW-DF2 (solid C) and 673 K in optB88-vdW (solid C), and only the favouring of that solid keeps this from counting. How much of it would form wasn't calculated. Any metal from the precursor by itself grows at this compound face's rates, though it would soon cover the face, so such growth may be false. The precursor's carbon has no sink in the model's main runs, so any that stays shuts the face, and limits the growth by assumption. A lack of deposition by the precursor alone, or a window's upper end, is therefore no sign that it's stable. In the other limit, if its carbon can also become graphite with no barrier, which may be too easy, the precursor alone first goes on depositing at 375 °C in rev-vdW-DF2. Only bare C atoms and chains become graphite, so any other fragments can jam the face, and delay that by over 100 K. ", "rev-vdW-DF2": 798.0, "optB88-vdW": 748.0}]}, {"quantity": "the lowest temperature at which the precursor by itself goes on depositing its metal, or a carbide, nitride, oxide or phosphide of it, in K", "methods_and_checks": ["Our own mean-field simulations of thermal ALD on one face of the film, every 25 °C from 50 to 650 °C, with rate constants from plane-wave DFT: rev-vdW-DF2's structures and vibrations, and each functional's single points. Doses are 10 Pa of the precursor for 2 s and 100 Pa of each co-reactant for 10 s. optB88-vdW is close kin to rev-vdW-DF2, and RPBE has no dispersion, which can give a molecule a false barrier to landing. The model has only the film's own surface and buries free carbon only where a quantity says so, so it can miss the decomposition that ends a real window. It assumes that by-products never return, so that an uphill cycle can run, that a dose of Si or B limits itself, and that just one layer of a compound film can react in a cycle, and mixes freely. It also assumes that H and a co-reactant's own species don't crowd the precursor's, though in DFT's layers they do. Many windows rest on that, so a note gives rev-vdW-DF2's value with shared crowding where it differs. Each cycle has its own list of steps, whose choice can change a carbon-bearing precursor's growth hundreds of times, and decide whether there is any. A full layer can jam, since a step's products need their whole size in it, which can give a false lack of growth. Growth can be very sensitive to those sizes: making one residue 7% smaller cut one cycle's a hundredfold, and giving fragments that differ only in H their own sizes, in place of one, moved some onsets by over 200 K, in several functionals alike. Growth counts as the film's where it's near its composition, the precursor doesn't go on depositing with its residues, and no one foreign solid stays favoured, with over one atom a nm² of its foreign elements on the face, through all the doses (in unlimited growth, the precursor's) of the last cycle, or of most of the last ones where they swing. One usually is after some dose, so a real film may be impure. Growth doesn't count as self-limited where a longer dose of the precursor, or of a co-reactant with Al or Zn, was found to raise the deposit steeply, to several layers. All four functionals put every checked deposition from a halide, a carbonyl or RuO4 too far uphill, by about half of its enthalpy's mean size, so a lack of growth, or etching, may be false even where they agree. This model missed our pass mark against published processes (70% of each outcome right, and temperatures within 50 K, better than guessing their median and 75% in order). So did an earlier version, whose cases guided its changes. It ran at its own doses, on flat faces, and is fitted to no case, but wasn't built blind to any. Growth counted, self-limited or not, at any temperature that the paper tried, unless one foreign solid stayed favoured. The figures are rev-vdW-DF2's. Its new cases are too few for a pass. Of 6 processes that grew the metal, it grew it in 3, but all of those are just old cases with one more dose. In 6 that grew an oxide or a nitride, it grew no metal, but nothing else either. For 7 precursors, its temperatures of decomposition were a mean 219 K from the published ones (42% of the absolute temperature; +162 K with its sign), or 120 K (23%; +40 K) if their carbon can become graphite, against 85 K for guessing their median. Many of the published ones are only upper bounds, and one is disputed. On the old cases, which are no test of the changes, it grew the metal in 19 of the 24 that did (RPBE in 4, and rev-vdW-DF2 in 2 if every adsorbate crowds every other), and wrongly in 3 of the 11 that didn't. It was off by 78 K (16%; +58 K) in 18 lowest reported temperatures of growth, against 47 K for guessing, and by 267 K (50%; +255 K) in 8 of decomposition, or 126 K (24%; +37 K) with graphite, against 86 K. Temperatures outside 50 to 650 °C count as those ends, and without graphite 9 of the 15 precursors didn't decompose below 650 °C. Most of the processes that grew the metal burn the ligands of Ru, Rh or Ir, and none confirms the model's growth from a chloride, or of a silicide or an aluminide. The model also missed our pass mark on published processes for Co, Cu, Ni, Pt, W and four nitrides, with no silicide or aluminide among them. They were listed beforehand, but the model was then changed after runs on closely related cycles, and a few weren't calculated. In rev-vdW-DF2 it grew the metal in 13 of 15 that did (7 if every adsorbate crowds every other, and 4 in RPBE), though two of those were only a Cu precursor's own decomposition. The count stayed at 13 until more of nitrogen's steps were added, which made it 14, but that came after these results had been seen, so the gain is no test. It grew the metal in just 2 of 12 more that had been set aside as poorer tests. It grew a conducting nitride in 2 of 10 that did, and only from 450 °C. Of 28 that gave an oxide, another nitride or nothing, it wrongly grew the conductor in 11 (4 with that crowding), and nothing in 14. With O₂ or O₃ as the only co-reactant, all 12 processes of Co, Cu, Ni and W really gave oxides, but it gave the metal in 7. It was off by a mean 122 K (23% of the absolute temperature; +89 K with its sign) in 11 lowest reported temperatures of growth, most of all on the nitrides, against 79 K for guessing their median. In 11 temperatures of decomposition, many only bounds and none on Cu or Ni, it was off by 264 K (51%; +264 K), or 135 K (26%; +84 K) with graphite, against 66 K. Those figures count as 650 °C the 2 that didn't grow below that, and the 7 that didn't decompose (1 with graphite)."], "members": [{"member": "CoSi(100)", "note": "No temperature can be given in r²SCAN+rVV10 and RPBE. With shared crowding, 748 K. Any metal from the precursor by itself grows at this compound face's rates, though it would soon cover the face, so such growth may be false. The precursor's carbon has no sink in the model's main runs, so any that stays shuts the face, and limits the growth by assumption. A lack of deposition by the precursor alone, or a window's upper end, is therefore no sign that it's stable. In the other limit, if its carbon can also become graphite with no barrier, which may be too easy, the precursor alone first goes on depositing at 425 °C in rev-vdW-DF2. Only bare C atoms and chains become graphite, so any other fragments can jam the face, and delay that by over 100 K.", "rev-vdW-DF2": 848.0, "optB88-vdW": 748.0}, {"member": "CoSi₂(110)", "note": "No temperature can be given in rev-vdW-DF2, r²SCAN+rVV10, optB88-vdW and RPBE. As the precursor lands, a ligand already lets go of much of its hold on the metal, so its binding includes that, and its first barriers aren't those of the whole molecule. Whether a search finds such a form is partly chance, and can make similar precursors' binding differ by over 2 eV. The precursor's carbon has no sink in the model's main runs, so any that stays shuts the face, and limits the growth by assumption. A lack of deposition by the precursor alone, or a window's upper end, is therefore no sign that it's stable. In the other limit, if its carbon can also become graphite with no barrier, which may be too easy, the precursor alone first goes on depositing at 450 °C in rev-vdW-DF2. Only bare C atoms and chains become graphite, so any other fragments can jam the face, and delay that by over 100 K."}, {"member": "CoSi₂(111)", "note": "No temperature can be given in RPBE. With shared crowding, 723 K. Any metal from the precursor by itself grows at this compound face's rates, though it would soon cover the face, so such growth may be false. The precursor's carbon has no sink in the model's main runs, so any that stays shuts the face, and limits the growth by assumption. A lack of deposition by the precursor alone, or a window's upper end, is therefore no sign that it's stable. In the other limit, if its carbon can also become graphite with no barrier, which may be too easy, the precursor alone first goes on depositing at 375 °C in rev-vdW-DF2. Only bare C atoms and chains become graphite, so any other fragments can jam the face, and delay that by over 100 K.", "rev-vdW-DF2": 823.0, "r²SCAN+rVV10": 798.0, "optB88-vdW": 848.0}], "agreement": {"margin": 25.0, "all methods": {"on_each_member's_sign": {"agree": 2, "disagree": 0}, "on_each_pair's_order": {"agree": 0, "disagree": 0, "too_close_to_tell": 1}}, "optB88-vdW against rev-vdW-DF2": {"on_each_member's_sign": {"agree": 2, "disagree": 0}, "on_each_pair's_order": {"agree": 0, "disagree": 0, "too_close_to_tell": 1}, "mean_difference": -37.5, "mean_absolute_difference_as_percent_of_the_mean_size": 7.5, "mean_absolute_difference_in_changes_between_members_as_percent_of_their_mean_size": null}}}, {"quantity": "the lowest temperature at which one dose of the precursor by itself leaves a C atom a nm² in broken ligands, in K", "methods_and_checks": ["Our own mean-field simulations of thermal ALD on one face of the film, every 25 °C from 50 to 650 °C, with rate constants from plane-wave DFT: rev-vdW-DF2's structures and vibrations, and each functional's single points. Doses are 10 Pa of the precursor for 2 s and 100 Pa of each co-reactant for 10 s. optB88-vdW is close kin to rev-vdW-DF2, and RPBE has no dispersion, which can give a molecule a false barrier to landing. The model has only the film's own surface and buries free carbon only where a quantity says so, so it can miss the decomposition that ends a real window. It assumes that by-products never return, so that an uphill cycle can run, that a dose of Si or B limits itself, and that just one layer of a compound film can react in a cycle, and mixes freely. It also assumes that H and a co-reactant's own species don't crowd the precursor's, though in DFT's layers they do. Many windows rest on that, so a note gives rev-vdW-DF2's value with shared crowding where it differs. Each cycle has its own list of steps, whose choice can change a carbon-bearing precursor's growth hundreds of times, and decide whether there is any. A full layer can jam, since a step's products need their whole size in it, which can give a false lack of growth. Growth can be very sensitive to those sizes: making one residue 7% smaller cut one cycle's a hundredfold, and giving fragments that differ only in H their own sizes, in place of one, moved some onsets by over 200 K, in several functionals alike. Growth counts as the film's where it's near its composition, the precursor doesn't go on depositing with its residues, and no one foreign solid stays favoured, with over one atom a nm² of its foreign elements on the face, through all the doses (in unlimited growth, the precursor's) of the last cycle, or of most of the last ones where they swing. One usually is after some dose, so a real film may be impure. Growth doesn't count as self-limited where a longer dose of the precursor, or of a co-reactant with Al or Zn, was found to raise the deposit steeply, to several layers. All four functionals put every checked deposition from a halide, a carbonyl or RuO4 too far uphill, by about half of its enthalpy's mean size, so a lack of growth, or etching, may be false even where they agree. This model missed our pass mark against published processes (70% of each outcome right, and temperatures within 50 K, better than guessing their median and 75% in order). So did an earlier version, whose cases guided its changes. It ran at its own doses, on flat faces, and is fitted to no case, but wasn't built blind to any. Growth counted, self-limited or not, at any temperature that the paper tried, unless one foreign solid stayed favoured. The figures are rev-vdW-DF2's. Its new cases are too few for a pass. Of 6 processes that grew the metal, it grew it in 3, but all of those are just old cases with one more dose. In 6 that grew an oxide or a nitride, it grew no metal, but nothing else either. For 7 precursors, its temperatures of decomposition were a mean 219 K from the published ones (42% of the absolute temperature; +162 K with its sign), or 120 K (23%; +40 K) if their carbon can become graphite, against 85 K for guessing their median. Many of the published ones are only upper bounds, and one is disputed. On the old cases, which are no test of the changes, it grew the metal in 19 of the 24 that did (RPBE in 4, and rev-vdW-DF2 in 2 if every adsorbate crowds every other), and wrongly in 3 of the 11 that didn't. It was off by 78 K (16%; +58 K) in 18 lowest reported temperatures of growth, against 47 K for guessing, and by 267 K (50%; +255 K) in 8 of decomposition, or 126 K (24%; +37 K) with graphite, against 86 K. Temperatures outside 50 to 650 °C count as those ends, and without graphite 9 of the 15 precursors didn't decompose below 650 °C. Most of the processes that grew the metal burn the ligands of Ru, Rh or Ir, and none confirms the model's growth from a chloride, or of a silicide or an aluminide. The model also missed our pass mark on published processes for Co, Cu, Ni, Pt, W and four nitrides, with no silicide or aluminide among them. They were listed beforehand, but the model was then changed after runs on closely related cycles, and a few weren't calculated. In rev-vdW-DF2 it grew the metal in 13 of 15 that did (7 if every adsorbate crowds every other, and 4 in RPBE), though two of those were only a Cu precursor's own decomposition. The count stayed at 13 until more of nitrogen's steps were added, which made it 14, but that came after these results had been seen, so the gain is no test. It grew the metal in just 2 of 12 more that had been set aside as poorer tests. It grew a conducting nitride in 2 of 10 that did, and only from 450 °C. Of 28 that gave an oxide, another nitride or nothing, it wrongly grew the conductor in 11 (4 with that crowding), and nothing in 14. With O₂ or O₃ as the only co-reactant, all 12 processes of Co, Cu, Ni and W really gave oxides, but it gave the metal in 7. It was off by a mean 122 K (23% of the absolute temperature; +89 K with its sign) in 11 lowest reported temperatures of growth, most of all on the nitrides, against 79 K for guessing their median. In 11 temperatures of decomposition, many only bounds and none on Cu or Ni, it was off by 264 K (51%; +264 K), or 135 K (26%; +84 K) with graphite, against 66 K. Those figures count as 650 °C the 2 that didn't grow below that, and the 7 that didn't decompose (1 with graphite)."], "members": [{"member": "CoSi(100)", "note": "Perhaps lower in rev-vdW-DF2, r²SCAN+rVV10, optB88-vdW and RPBE. Any metal from the precursor by itself grows at this compound face's rates, though it would soon cover the face, so such growth may be false. The precursor's carbon has no sink in the model's main runs, so any that stays shuts the face, and limits the growth by assumption. A lack of deposition by the precursor alone, or a window's upper end, is therefore no sign that it's stable. In the other limit, if its carbon can also become graphite with no barrier, which may be too easy, the precursor alone first goes on depositing at 425 °C in rev-vdW-DF2. Only bare C atoms and chains become graphite, so any other fragments can jam the face, and delay that by over 100 K.", "rev-vdW-DF2": 323.0, "r²SCAN+rVV10": 323.0, "optB88-vdW": 323.0, "RPBE": 323.0}, {"member": "CoSi₂(110)", "note": "Perhaps lower in rev-vdW-DF2, r²SCAN+rVV10, optB88-vdW and RPBE. As the precursor lands, a ligand already lets go of much of its hold on the metal, so its binding includes that, and its first barriers aren't those of the whole molecule. Whether a search finds such a form is partly chance, and can make similar precursors' binding differ by over 2 eV. The precursor's carbon has no sink in the model's main runs, so any that stays shuts the face, and limits the growth by assumption. A lack of deposition by the precursor alone, or a window's upper end, is therefore no sign that it's stable. In the other limit, if its carbon can also become graphite with no barrier, which may be too easy, the precursor alone first goes on depositing at 450 °C in rev-vdW-DF2. Only bare C atoms and chains become graphite, so any other fragments can jam the face, and delay that by over 100 K.", "rev-vdW-DF2": 323.0, "r²SCAN+rVV10": 323.0, "optB88-vdW": 323.0, "RPBE": 323.0}, {"member": "CoSi₂(111)", "note": "None up to 923 K in RPBE. Perhaps lower in rev-vdW-DF2, r²SCAN+rVV10 and optB88-vdW. Any metal from the precursor by itself grows at this compound face's rates, though it would soon cover the face, so such growth may be false. The precursor's carbon has no sink in the model's main runs, so any that stays shuts the face, and limits the growth by assumption. A lack of deposition by the precursor alone, or a window's upper end, is therefore no sign that it's stable. In the other limit, if its carbon can also become graphite with no barrier, which may be too easy, the precursor alone first goes on depositing at 375 °C in rev-vdW-DF2. Only bare C atoms and chains become graphite, so any other fragments can jam the face, and delay that by over 100 K.", "rev-vdW-DF2": 323.0, "r²SCAN+rVV10": 323.0, "optB88-vdW": 323.0}], "agreement": {"margin": 25.0, "all methods but RPBE": {"on_each_member's_sign": {"agree": 3, "disagree": 0}, "on_each_pair's_order": {"agree": 0, "disagree": 0, "too_close_to_tell": 3}}, "all methods": {"on_each_member's_sign": {"agree": 3, "disagree": 0}, "on_each_pair's_order": {"agree": 0, "disagree": 0, "too_close_to_tell": 3}}, "r²SCAN+rVV10 against rev-vdW-DF2": {"on_each_member's_sign": {"agree": 3, "disagree": 0}, "on_each_pair's_order": {"agree": 0, "disagree": 0, "too_close_to_tell": 3}, "mean_difference": 0.0, "mean_absolute_difference_as_percent_of_the_mean_size": 0.0, "mean_absolute_difference_in_changes_between_members_as_percent_of_their_mean_size": null}, "optB88-vdW against rev-vdW-DF2": {"on_each_member's_sign": {"agree": 3, "disagree": 0}, "on_each_pair's_order": {"agree": 0, "disagree": 0, "too_close_to_tell": 3}, "mean_difference": 0.0, "mean_absolute_difference_as_percent_of_the_mean_size": 0.0, "mean_absolute_difference_in_changes_between_members_as_percent_of_their_mean_size": null}, "RPBE against rev-vdW-DF2": {"on_each_member's_sign": {"agree": 2, "disagree": 0}, "on_each_pair's_order": {"agree": 0, "disagree": 0, "too_close_to_tell": 1}, "mean_difference": 0.0, "mean_absolute_difference_as_percent_of_the_mean_size": 0.0, "mean_absolute_difference_in_changes_between_members_as_percent_of_their_mean_size": null}}}, {"quantity": "the lowest temperature at which the precursor by itself goes on depositing if its carbon can also become graphite with no barrier, in K", "methods_and_checks": ["Our own mean-field simulations of thermal ALD on one face of the film, every 25 °C from 50 to 650 °C, with rate constants from plane-wave DFT: rev-vdW-DF2's structures and vibrations, and each functional's single points. Doses are 10 Pa of the precursor for 2 s and 100 Pa of each co-reactant for 10 s. optB88-vdW is close kin to rev-vdW-DF2, and RPBE has no dispersion, which can give a molecule a false barrier to landing. The model has only the film's own surface and buries free carbon only where a quantity says so, so it can miss the decomposition that ends a real window. It assumes that by-products never return, so that an uphill cycle can run, that a dose of Si or B limits itself, and that just one layer of a compound film can react in a cycle, and mixes freely. It also assumes that H and a co-reactant's own species don't crowd the precursor's, though in DFT's layers they do. Many windows rest on that, so a note gives rev-vdW-DF2's value with shared crowding where it differs. Each cycle has its own list of steps, whose choice can change a carbon-bearing precursor's growth hundreds of times, and decide whether there is any. A full layer can jam, since a step's products need their whole size in it, which can give a false lack of growth. Growth can be very sensitive to those sizes: making one residue 7% smaller cut one cycle's a hundredfold, and giving fragments that differ only in H their own sizes, in place of one, moved some onsets by over 200 K, in several functionals alike. Growth counts as the film's where it's near its composition, the precursor doesn't go on depositing with its residues, and no one foreign solid stays favoured, with over one atom a nm² of its foreign elements on the face, through all the doses (in unlimited growth, the precursor's) of the last cycle, or of most of the last ones where they swing. One usually is after some dose, so a real film may be impure. Growth doesn't count as self-limited where a longer dose of the precursor, or of a co-reactant with Al or Zn, was found to raise the deposit steeply, to several layers. All four functionals put every checked deposition from a halide, a carbonyl or RuO4 too far uphill, by about half of its enthalpy's mean size, so a lack of growth, or etching, may be false even where they agree. This model missed our pass mark against published processes (70% of each outcome right, and temperatures within 50 K, better than guessing their median and 75% in order). So did an earlier version, whose cases guided its changes. It ran at its own doses, on flat faces, and is fitted to no case, but wasn't built blind to any. Growth counted, self-limited or not, at any temperature that the paper tried, unless one foreign solid stayed favoured. The figures are rev-vdW-DF2's. Its new cases are too few for a pass. Of 6 processes that grew the metal, it grew it in 3, but all of those are just old cases with one more dose. In 6 that grew an oxide or a nitride, it grew no metal, but nothing else either. For 7 precursors, its temperatures of decomposition were a mean 219 K from the published ones (42% of the absolute temperature; +162 K with its sign), or 120 K (23%; +40 K) if their carbon can become graphite, against 85 K for guessing their median. Many of the published ones are only upper bounds, and one is disputed. On the old cases, which are no test of the changes, it grew the metal in 19 of the 24 that did (RPBE in 4, and rev-vdW-DF2 in 2 if every adsorbate crowds every other), and wrongly in 3 of the 11 that didn't. It was off by 78 K (16%; +58 K) in 18 lowest reported temperatures of growth, against 47 K for guessing, and by 267 K (50%; +255 K) in 8 of decomposition, or 126 K (24%; +37 K) with graphite, against 86 K. Temperatures outside 50 to 650 °C count as those ends, and without graphite 9 of the 15 precursors didn't decompose below 650 °C. Most of the processes that grew the metal burn the ligands of Ru, Rh or Ir, and none confirms the model's growth from a chloride, or of a silicide or an aluminide. The model also missed our pass mark on published processes for Co, Cu, Ni, Pt, W and four nitrides, with no silicide or aluminide among them. They were listed beforehand, but the model was then changed after runs on closely related cycles, and a few weren't calculated. In rev-vdW-DF2 it grew the metal in 13 of 15 that did (7 if every adsorbate crowds every other, and 4 in RPBE), though two of those were only a Cu precursor's own decomposition. The count stayed at 13 until more of nitrogen's steps were added, which made it 14, but that came after these results had been seen, so the gain is no test. It grew the metal in just 2 of 12 more that had been set aside as poorer tests. It grew a conducting nitride in 2 of 10 that did, and only from 450 °C. Of 28 that gave an oxide, another nitride or nothing, it wrongly grew the conductor in 11 (4 with that crowding), and nothing in 14. With O₂ or O₃ as the only co-reactant, all 12 processes of Co, Cu, Ni and W really gave oxides, but it gave the metal in 7. It was off by a mean 122 K (23% of the absolute temperature; +89 K with its sign) in 11 lowest reported temperatures of growth, most of all on the nitrides, against 79 K for guessing their median. In 11 temperatures of decomposition, many only bounds and none on Cu or Ni, it was off by 264 K (51%; +264 K), or 135 K (26%; +84 K) with graphite, against 66 K. Those figures count as 650 °C the 2 that didn't grow below that, and the 7 that didn't decompose (1 with graphite)."], "members": [{"member": "CoSi(100)", "note": "Any metal from the precursor by itself grows at this compound face's rates, though it would soon cover the face, so such growth may be false. The precursor's carbon has no sink in the model's main runs, so any that stays shuts the face, and limits the growth by assumption. A lack of deposition by the precursor alone, or a window's upper end, is therefore no sign that it's stable. In the other limit, if its carbon can also become graphite with no barrier, which may be too easy, the precursor alone first goes on depositing at 425 °C in rev-vdW-DF2. Only bare C atoms and chains become graphite, so any other fragments can jam the face, and delay that by over 100 K.", "rev-vdW-DF2": 698.0, "r²SCAN+rVV10": 723.0, "optB88-vdW": 673.0, "RPBE": 598.0}, {"member": "CoSi₂(110)", "note": "With shared crowding, 748 K. As the precursor lands, a ligand already lets go of much of its hold on the metal, so its binding includes that, and its first barriers aren't those of the whole molecule. Whether a search finds such a form is partly chance, and can make similar precursors' binding differ by over 2 eV. The precursor's carbon has no sink in the model's main runs, so any that stays shuts the face, and limits the growth by assumption. A lack of deposition by the precursor alone, or a window's upper end, is therefore no sign that it's stable. In the other limit, if its carbon can also become graphite with no barrier, which may be too easy, the precursor alone first goes on depositing at 450 °C in rev-vdW-DF2. Only bare C atoms and chains become graphite, so any other fragments can jam the face, and delay that by over 100 K.", "rev-vdW-DF2": 723.0, "r²SCAN+rVV10": 748.0, "optB88-vdW": 748.0, "RPBE": 898.0}, {"member": "CoSi₂(111)", "note": "No temperature can be given in RPBE. With shared crowding, 673 K. Any metal from the precursor by itself grows at this compound face's rates, though it would soon cover the face, so such growth may be false. The precursor's carbon has no sink in the model's main runs, so any that stays shuts the face, and limits the growth by assumption. A lack of deposition by the precursor alone, or a window's upper end, is therefore no sign that it's stable. In the other limit, if its carbon can also become graphite with no barrier, which may be too easy, the precursor alone first goes on depositing at 375 °C in rev-vdW-DF2. Only bare C atoms and chains become graphite, so any other fragments can jam the face, and delay that by over 100 K.", "rev-vdW-DF2": 648.0, "r²SCAN+rVV10": 623.0, "optB88-vdW": 623.0}], "agreement": {"margin": 25.0, "all methods but RPBE": {"on_each_member's_sign": {"agree": 3, "disagree": 0}, "on_each_pair's_order": {"agree": 2, "disagree": 0, "too_close_to_tell": 1}}, "all methods": {"on_each_member's_sign": {"agree": 3, "disagree": 0}, "on_each_pair's_order": {"agree": 2, "disagree": 0, "too_close_to_tell": 1}}, "r²SCAN+rVV10 against rev-vdW-DF2": {"on_each_member's_sign": {"agree": 3, "disagree": 0}, "on_each_pair's_order": {"agree": 2, "disagree": 0, "too_close_to_tell": 1}, "mean_difference": 8.33, "mean_absolute_difference_as_percent_of_the_mean_size": 3.6, "mean_absolute_difference_in_changes_between_members_as_percent_of_their_mean_size": 66.7}, "optB88-vdW against rev-vdW-DF2": {"on_each_member's_sign": {"agree": 3, "disagree": 0}, "on_each_pair's_order": {"agree": 2, "disagree": 0, "too_close_to_tell": 1}, "mean_difference": -8.33, "mean_absolute_difference_as_percent_of_the_mean_size": 3.6, "mean_absolute_difference_in_changes_between_members_as_percent_of_their_mean_size": 66.7}, "RPBE against rev-vdW-DF2": {"on_each_member's_sign": {"agree": 2, "disagree": 0}, "on_each_pair's_order": {"agree": 0, "disagree": 0, "too_close_to_tell": 1}, "mean_difference": 37.5, "mean_absolute_difference_as_percent_of_the_mean_size": 19.4, "mean_absolute_difference_in_changes_between_members_as_percent_of_their_mean_size": null}}}, {"quantity": "the width of the film's window of self-limited growth up to 400 °C, in K (25 for each temperature in it)", "methods_and_checks": ["Our own mean-field simulations of thermal ALD on one face of the film, every 25 °C from 50 to 650 °C, with rate constants from plane-wave DFT: rev-vdW-DF2's structures and vibrations, and each functional's single points. Doses are 10 Pa of the precursor for 2 s and 100 Pa of each co-reactant for 10 s. optB88-vdW is close kin to rev-vdW-DF2, and RPBE has no dispersion, which can give a molecule a false barrier to landing. The model has only the film's own surface and buries free carbon only where a quantity says so, so it can miss the decomposition that ends a real window. It assumes that by-products never return, so that an uphill cycle can run, that a dose of Si or B limits itself, and that just one layer of a compound film can react in a cycle, and mixes freely. It also assumes that H and a co-reactant's own species don't crowd the precursor's, though in DFT's layers they do. Many windows rest on that, so a note gives rev-vdW-DF2's value with shared crowding where it differs. Each cycle has its own list of steps, whose choice can change a carbon-bearing precursor's growth hundreds of times, and decide whether there is any. A full layer can jam, since a step's products need their whole size in it, which can give a false lack of growth. Growth can be very sensitive to those sizes: making one residue 7% smaller cut one cycle's a hundredfold, and giving fragments that differ only in H their own sizes, in place of one, moved some onsets by over 200 K, in several functionals alike. Growth counts as the film's where it's near its composition, the precursor doesn't go on depositing with its residues, and no one foreign solid stays favoured, with over one atom a nm² of its foreign elements on the face, through all the doses (in unlimited growth, the precursor's) of the last cycle, or of most of the last ones where they swing. One usually is after some dose, so a real film may be impure. Growth doesn't count as self-limited where a longer dose of the precursor, or of a co-reactant with Al or Zn, was found to raise the deposit steeply, to several layers. All four functionals put every checked deposition from a halide, a carbonyl or RuO4 too far uphill, by about half of its enthalpy's mean size, so a lack of growth, or etching, may be false even where they agree. This model missed our pass mark against published processes (70% of each outcome right, and temperatures within 50 K, better than guessing their median and 75% in order). So did an earlier version, whose cases guided its changes. It ran at its own doses, on flat faces, and is fitted to no case, but wasn't built blind to any. Growth counted, self-limited or not, at any temperature that the paper tried, unless one foreign solid stayed favoured. The figures are rev-vdW-DF2's. Its new cases are too few for a pass. Of 6 processes that grew the metal, it grew it in 3, but all of those are just old cases with one more dose. In 6 that grew an oxide or a nitride, it grew no metal, but nothing else either. For 7 precursors, its temperatures of decomposition were a mean 219 K from the published ones (42% of the absolute temperature; +162 K with its sign), or 120 K (23%; +40 K) if their carbon can become graphite, against 85 K for guessing their median. Many of the published ones are only upper bounds, and one is disputed. On the old cases, which are no test of the changes, it grew the metal in 19 of the 24 that did (RPBE in 4, and rev-vdW-DF2 in 2 if every adsorbate crowds every other), and wrongly in 3 of the 11 that didn't. It was off by 78 K (16%; +58 K) in 18 lowest reported temperatures of growth, against 47 K for guessing, and by 267 K (50%; +255 K) in 8 of decomposition, or 126 K (24%; +37 K) with graphite, against 86 K. Temperatures outside 50 to 650 °C count as those ends, and without graphite 9 of the 15 precursors didn't decompose below 650 °C. Most of the processes that grew the metal burn the ligands of Ru, Rh or Ir, and none confirms the model's growth from a chloride, or of a silicide or an aluminide. The model also missed our pass mark on published processes for Co, Cu, Ni, Pt, W and four nitrides, with no silicide or aluminide among them. They were listed beforehand, but the model was then changed after runs on closely related cycles, and a few weren't calculated. In rev-vdW-DF2 it grew the metal in 13 of 15 that did (7 if every adsorbate crowds every other, and 4 in RPBE), though two of those were only a Cu precursor's own decomposition. The count stayed at 13 until more of nitrogen's steps were added, which made it 14, but that came after these results had been seen, so the gain is no test. It grew the metal in just 2 of 12 more that had been set aside as poorer tests. It grew a conducting nitride in 2 of 10 that did, and only from 450 °C. Of 28 that gave an oxide, another nitride or nothing, it wrongly grew the conductor in 11 (4 with that crowding), and nothing in 14. With O₂ or O₃ as the only co-reactant, all 12 processes of Co, Cu, Ni and W really gave oxides, but it gave the metal in 7. It was off by a mean 122 K (23% of the absolute temperature; +89 K with its sign) in 11 lowest reported temperatures of growth, most of all on the nitrides, against 79 K for guessing their median. In 11 temperatures of decomposition, many only bounds and none on Cu or Ni, it was off by 264 K (51%; +264 K), or 135 K (26%; +84 K) with graphite, against 66 K. Those figures count as 650 °C the 2 that didn't grow below that, and the 7 that didn't decompose (1 with graphite)."], "members": [{"member": "CoSi(100)", "note": "Any metal from the precursor by itself grows at this compound face's rates, though it would soon cover the face, so such growth may be false. The precursor's carbon has no sink in the model's main runs, so any that stays shuts the face, and limits the growth by assumption. A lack of deposition by the precursor alone, or a window's upper end, is therefore no sign that it's stable. In the other limit, if its carbon can also become graphite with no barrier, which may be too easy, the precursor alone first goes on depositing at 425 °C in rev-vdW-DF2. Only bare C atoms and chains become graphite, so any other fragments can jam the face, and delay that by over 100 K. ", "rev-vdW-DF2": 0.0, "r²SCAN+rVV10": 0.0, "optB88-vdW": 0.0, "RPBE": 0.0}, {"member": "CoSi₂(110)", "note": "As the precursor lands, a ligand already lets go of much of its hold on the metal, so its binding includes that, and its first barriers aren't those of the whole molecule. Whether a search finds such a form is partly chance, and can make similar precursors' binding differ by over 2 eV. The precursor's carbon has no sink in the model's main runs, so any that stays shuts the face, and limits the growth by assumption. A lack of deposition by the precursor alone, or a window's upper end, is therefore no sign that it's stable. In the other limit, if its carbon can also become graphite with no barrier, which may be too easy, the precursor alone first goes on depositing at 450 °C in rev-vdW-DF2. Only bare C atoms and chains become graphite, so any other fragments can jam the face, and delay that by over 100 K. At 350 to 400 °C in rev-vdW-DF2; 400 and 625 °C in optB88-vdW the cycles don't settle, but swing, and their mean is given. Such swings need the model's uniform layer, and may not be real. Near or below the simulated amounts of SiCl*, DFT's layers rebuild the face or react, so their saturation is unsure, and a real face may go on reacting.", "rev-vdW-DF2": 0.0, "r²SCAN+rVV10": 0.0, "optB88-vdW": 0.0, "RPBE": 0.0}, {"member": "CoSi₂(111)", "note": "Any metal from the precursor by itself grows at this compound face's rates, though it would soon cover the face, so such growth may be false. The precursor's carbon has no sink in the model's main runs, so any that stays shuts the face, and limits the growth by assumption. A lack of deposition by the precursor alone, or a window's upper end, is therefore no sign that it's stable. In the other limit, if its carbon can also become graphite with no barrier, which may be too easy, the precursor alone first goes on depositing at 375 °C in rev-vdW-DF2. Only bare C atoms and chains become graphite, so any other fragments can jam the face, and delay that by over 100 K. ", "rev-vdW-DF2": 0.0, "r²SCAN+rVV10": 0.0, "optB88-vdW": 0.0, "RPBE": 0.0}], "agreement": {"margin": 25.0, "all methods but RPBE": {"on_each_member's_sign": {"agree": 0, "disagree": 0, "too_close_to_tell": 3}, "on_each_pair's_order": {"agree": 0, "disagree": 0, "too_close_to_tell": 3}}, "all methods": {"on_each_member's_sign": {"agree": 0, "disagree": 0, "too_close_to_tell": 3}, "on_each_pair's_order": {"agree": 0, "disagree": 0, "too_close_to_tell": 3}}, "r²SCAN+rVV10 against rev-vdW-DF2": {"on_each_member's_sign": {"agree": 0, "disagree": 0, "too_close_to_tell": 3}, "on_each_pair's_order": {"agree": 0, "disagree": 0, "too_close_to_tell": 3}, "mean_difference": 0.0, "mean_absolute_difference_as_percent_of_the_mean_size": null, "mean_absolute_difference_in_changes_between_members_as_percent_of_their_mean_size": null}, "optB88-vdW against rev-vdW-DF2": {"on_each_member's_sign": {"agree": 0, "disagree": 0, "too_close_to_tell": 3}, "on_each_pair's_order": {"agree": 0, "disagree": 0, "too_close_to_tell": 3}, "mean_difference": 0.0, "mean_absolute_difference_as_percent_of_the_mean_size": null, "mean_absolute_difference_in_changes_between_members_as_percent_of_their_mean_size": null}, "RPBE against rev-vdW-DF2": {"on_each_member's_sign": {"agree": 0, "disagree": 0, "too_close_to_tell": 3}, "on_each_pair's_order": {"agree": 0, "disagree": 0, "too_close_to_tell": 3}, "mean_difference": 0.0, "mean_absolute_difference_as_percent_of_the_mean_size": null, "mean_absolute_difference_in_changes_between_members_as_percent_of_their_mean_size": null}}}]}